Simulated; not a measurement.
{"reaction": "VOCl3 + SiF2 → VO(SiClF2)Cl2", "what": "Insertion in the gas: SiF2 inserts into the V–Cl bond.", "about": "One reaction of two uncharged molecules in the gas. The first is a precursor for atomic layer or chemical vapour deposition, a fragment of one or the product of its earlier exchanges, and the other a co-reactant, etchant, by-product or radical that it may meet. Such reactions run where doses overlap, and are only analogues of those on a surface. The reaction was listed by rule, so the same pair may react faster in another way, and its molecules may never have been made. Each is taken as a monomer, though some, such as BH3 and many of Al's, dimerise. Formulas show which atoms are joined, and no multiple bonds.", "method": {"program": "PySCF 2.15.1, in Gaussian basis sets with density fitting. Elements beyond Kr have scalar-relativistic core potentials, and lighter ones no relativity.", "search": "The learned potential OrbMol-v2 searched each molecule's shapes, conformers and spins. It sought the path from random guesses with the bonds half made, and by drawing the free molecules together, and followed each saddle down on both sides. Isomers of one complex are taken to interconvert freely.", "structures": "The lowest few forms of each molecule and the lowest path's saddles were relaxed in ωB97X-D3(BJ), in def2-TZVP with def2-SVP on C and H. So were that path's intermediates, and the reactants' complex and the deepest one where the potential binds them by over 34 kJ/mol, in one whole spin. That functional also gave the harmonic vibrations (by finite differences), the dipoles, the Mayer bond orders and the Hirshfeld charges, whose free atoms are spherical, spin-restricted Hartree–Fock ones.", "energies": "Single points on those structures in def2-TZVPD, with no counterpoise correction. ωB97M-V is the main method, and each molecule has the spin that is lowest in it. Open shells are unrestricted, and so is a singlet saddle, pair's complex or molecule with a partly filled d shell, where ωB97X-D3(BJ) finds that lower. Those states were tested for stability only in that functional, from which the others start. The d⁰ molecules of Cr, Ru and Os were tested too, unless a doubt says otherwise, but are taken as open shells only where all four functionals prefer that by 8 kJ/mol or more, since exact exchange favours it. Other singlet molecules are restricted and untested. r²SCAN has no exact exchange, and usually puts barriers too low. Spin–orbit coupling is left out, but for the levels of free O, OH and halogen atoms, which are from separate first-order PBE0 runs in our DFT code.", "CCSD(T)": "On restricted Hartree–Fock orbitals with a frozen core, in def2-TZVPP, plus MP2's change on going to def2-QZVPP. It isn't extrapolated to a complete basis. Transition metals' outer s and p shells, and the d shells of Ga to Br and In to I, are correlated in these valence bases with no counterpoise correction, which overbinds their saddles and complexes (by up to 26 kJ/mol, or 39%, in a few tests in MP2).", "thermal_terms": "Ideal gases at 1 bar, of rigid rotors with unscaled harmonic vibrations, each in one conformer. The entropy of modes under about 100 cm⁻¹ is damped by Grimme's formula. All the methods share these terms.", "rates": "Transition-state theory from the free reactants over each saddle, with Eckart's tunnelling. That is in series with their meeting, as hard spheres 5 Å across, and with the products' parting, by detailed balance with such a meeting (or for a single product, with its falling apart at kT/h). They're forward rates, in the limit of high pressure, with any complex in a steady state. An error of 10 kJ/mol changes one eightfold at 300 °C. The shared entropies' error can be tenfold too, and isn't in the spread."}, "known_errors": ["Against measurements on small molecules, ωB97M-V missed three of our five marks. Its reaction enthalpies are off by 7 kJ/mol on average (8%) in 27 cases with no transition metal, which passed, and by 20 (24%) in 14 with one, which missed. Its 16 rates of abstraction are off threefold on average, which passed. Its 12 other rates are off twentyfold, and their changes between like cases by 106%, which missed. The worst are its only two of transition metals: Ti(NMe2)4 with NH3 is ten million times too slow, for no known reason, and Fe(CO)4 with H2, which changes spin, 20,000 times too fast. Its 20 activation energies are off by 7 kJ/mol (42%), which missed. In that order CCSD(T), which lacks that Ti case, is off by 6%, 16%, elevenfold, eightfold and 21%. Four more cases have no calculated rate. Nearly all the rates are of silanes and germanes, and none is of Mo, W, Ru, Rh or Ir, nor of an exchange between centres, a silylation, an addition to an oxo or a transfer of O.", "In 47 random cases with a rate, most of them small, a separate search from other random starts gave one over ten times higher in 1 (2%), by 300,000 times, and over ten times lower in 2.", "DFT refines only the potential's lowest saddle for a stage, unless that fails. "], "molecules": {"VOCl3": {"spin": "singlet", "reacting_bonds": ["V–Cl 2.12 Å, order 1.12"], "charges_e": ["V +0.45"], "dipole_D": 0.34, "symmetry_number": 3}, "SiF2": {"spin": "singlet", "dipole_D": 1.09, "symmetry_number": 2}, "VO(SiClF2)Cl2": {"spin": "singlet", "reacting_bonds": ["V–Si 2.42 Å, order 0.88", "Si–Cl 2.02 Å, order 1.24"], "charges_e": ["V +0.39", "Si +0.41"], "dipole_D": 1.72, "symmetry_number": 1}}, "the_parted_bond_in_the_product": "V–Cl 3.67 Å, order 0.04", "reaction_enthalpy_at_298_K_kJ_mol": {"ωB97M-V": -121.4, "PW6B95-D3(BJ)": -116.2, "PBE0-D3(BJ)": -126.3, "r²SCAN-D4": -116.3, "CCSD(T)": -119.9, "range": "10.1 kJ/mol, 8% of their mean size", "signs": "agree"}, "of_which_zero_point_kJ_mol": 6.4, "reaction_entropy_at_298_K_J_mol_K": -158.0, "ωB97M-V_reaction_free_energy_at_1_bar_kJ_mol": {"100 °C": -61.4, "200 °C": -44.2, "300 °C": -27.1, "400 °C": -9.9}, "paths": [{"whole_spin": "singlet", "tries": 192, "path": "The lowest found. A lower one may exist.", "stages": [{"saddle_between": "the reactants' complex and the product, by descents in DFT", "imaginary_mode_cm-1": "111i", "enthalpy_over_the_free_reactants_at_298_K_kJ_mol": {"ωB97M-V": 11.3, "PW6B95-D3(BJ)": 3.6, "PBE0-D3(BJ)": 0.8, "r²SCAN-D4": 0.6, "CCSD(T)": 13.1, "range": "12.5 kJ/mol, of values near zero", "signs": "too near zero to tell"}, "of_which_zero_point_kJ_mol": 2.2, "entropy_at_298_K_J_mol_K": -150.3, "parting": ["V–Cl 2.17 Å, order 1.01"], "forming": ["V–Si 3.18 Å, order 0.24", "Si–Cl 2.93 Å, order 0.14"], "charge_on_the_first_reactants_atoms_e": 0.03, "structure_Å": "V 0.00 0.00 0.00; Cl 0.29 -1.80 -1.11; Cl -1.17 -0.08 1.83; Cl 1.94 0.55 0.66; O -0.47 1.14 -0.91; F -4.17 0.20 0.30; Si -3.06 -0.80 -0.29; F -3.45 -2.17 0.44"}]}], "rates": {"°C": [100, 200, 300, 400], "log10_rate_constant_cm3_per_molecule_and_s": {"ωB97M-V": [-16.0, -15.6, -15.3, -15.1], "PW6B95-D3(BJ)": [-14.9, -14.7, -14.6, -14.5], "PBE0-D3(BJ)": [-14.5, -14.4, -14.4, -14.3], "r²SCAN-D4": [-14.5, -14.4, -14.3, -14.3], "CCSD(T)": [-16.2, -15.8, -15.5, -15.2], "range": [1.7, 1.4, 1.2, 0.9]}, "ωB97M-V_log10_chance_per_collision": [-6.5, -6.1, -5.9, -5.7], "ωB97M-V_limited_at_300_°C_by": "a saddle", "ωB97M-V_tunnelling_factor_at_the_highest_saddle": [1.0, 1.0, 1.0, 1.0]}, "doubts": ["A single product has to lose its energy in collisions, so at a reactor's low pressure the rate can be far lower, or the product may fall apart in another way.", "Some of these results are doubtful; see the notes after them."], "notes_on_the_results": {"doubts": ["In ωB97X-D3(BJ) VO(SiClF2)Cl2 has a singlet form at least 116 kJ/mol lower, in which a new Si–O bond has formed, so it may not last."]}, "run_times": ["search over shapes, conformers and spins, with the learned potential OrbMol-v2, 3 runs (3 to 8 atoms): 10 to 25 s each on 4 vCPUs (AMD EPYC, Intel Xeon).", "ωB97X-D3(BJ) relaxations and vibrations, and single points in four functionals, in PySCF, 2 runs (5 to 8 atoms): 162 to 1,404 s each on 8 vCPUs (AMD EPYC).", "ωB97X-D3(BJ) relaxations and vibrations, and single points in four functionals, in PySCF (3 atoms): 40 s on 4 vCPUs (AMD EPYC).", "search for a reaction's path, with the learned potential OrbMol-v2, 2 runs (8 atoms): 108 to 171 s each on 16 vCPUs (Intel Xeon).", "ωB97X-D3(BJ) saddle search and vibrations, and single points in four functionals, in PySCF (8 atoms): 2,425 s on 8 vCPUs (Intel Xeon).", "CCSD(T) in a triple-zeta basis, and MP2 in that and a quadruple-zeta one, in PySCF, 2 runs (8 atoms): 2,199 to 2,383 s each on 16 vCPUs (AMD EPYC).", "CCSD(T) in a triple-zeta basis, and MP2 in that and a quadruple-zeta one, in PySCF (5 atoms): 396 s on 8 vCPUs (AMD EPYC).", "CCSD(T) in a triple-zeta basis, and MP2 in that and a quadruple-zeta one, in PySCF (3 atoms): 43 s on 4 vCPUs (AMD EPYC)."]}